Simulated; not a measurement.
{"material": "Imm2 Cu₂SnTe₃(101) on R3m Sb₂TeSe₂(0001)", "family": "metals on semiconductors and insulators", "design": {"substrate": "Sb2TeSe2", "film": "Cu2SnTe3", "fit": 1}, "method": "One abrupt interface between two stoichiometric slabs in vacuum, at 0 K, with the film strained to the substrate. Indices are on the axes of each space group's standard setting. Each crystal was relaxed beforehand in r²SCAN+rVV10 in VASP. The learned potential PET-MAD ranked its faces and endings, and with D3 chose the arrangement, and but for magnetic metals and some other magnets set the film's thinning and inner displacements and each slab's far face, which DFT holds as they are. r²SCAN+rVV10 in our DFT code (PAW, 480 eV, dipole correction) relaxed up to 6 Å on each side of the interface, and the same atoms of each slab alone, for up to three pairs of endings. The values are those of the pair with the highest work of separation less the cost of its two cuts, which is the potential's less what the bare slabs gain in DFT. Band edges are those of the unstrained bulk crystals in HSE06, plus any spin–orbit shift, lined up by the atoms' potentials in each slab's middle, and followed to the interface along any field there. The spin–orbit shifts of Sb₂TeSe₂ are HSE06's own, on that build. They're how far the whole zone's edges move, against the mean potential, when the coupling is turned on. A bare slab's levels follow its field only until a band edge reaches the Fermi level, but the dipole follows it all the way, as the joined cell's levels do.", "check_against_measurements": {"summary": "The barriers were compared with published measurements on 249 pairs, whatever face was measured and with a pair's two barriers related by its measured gap, and were 0.45 eV off for electrons and 0.53 for holes (root mean square), with the largest misses on wide gaps. Their differences between two substrates under one metal beat predicting none, though for electrons only narrowly without the gaps of over 5 eV, but those between two metals on one substrate didn't: they were 0.44 eV off against 0.38, though 70% of those measured at 0.2 eV or more had the right sign. The works were compared with those of 62 pairs, mostly from liquid drops on ceramics or glass and then raised by 28% (the median by which the solid metals' calculated surface energies exceed their liquids' measured surface tensions), and were 0.76 J/m² too high on average, most of all on nitrides, SiC and diamond, and their differences were worse than predicting none (1.04 against 0.54 J/m²). The dipole is unchecked. Where two metals' barriers were calculated to differ by 0.65 eV or more, the measured difference was typically a third of that, so a ranking of metals is the calculation's, and may not hold in real contacts. The 25 electron barriers that were calculated at 0.6 eV or less, with 1.5 eV or more for holes, were 0.5 eV too low on average. About a fifth of the library was added after this comparison: most of its magnets, ordered alloys and semimetals, every crystal of over 24 atoms, and those with Pr, Nd or a noble gas. Eleven electron barriers with those metals, seven of them Cr's, were then 0.77 eV off, or 0.43 without Cr on BN, which was 2.2 eV too low. Three more were stopped unfinished.", "properties": {"electron barrier": {"bar": "missed, with an error in a change of substrate of 0.63 eV, against a bar of 0.40 and 1.31 for predicting no change", "least_change_taken_as_resolved": "0.65 eV"}, "hole barrier": {"bar": "missed, with an error in a change of substrate of 0.80 eV, against a bar of 0.40 and 1.71 for predicting no change", "least_change_taken_as_resolved": "0.8 eV"}}, "failed": {"a barrier's change between two metals on one substrate": "an error of 0.44 eV, against a bar of 0.40 and 0.38 for predicting no change", "work of separation": "an error in a change of 1.04 J/m², against a bar of 0.45 and 0.54 for predicting no change"}}, "known_limit": "Against measurements of liquid metals on crystals with a gap, this method's works of separation did worse than predicting no change. They are those of ideal, clean faces, and can be many times the measured ones, above all on diamond, SiC and nitrides. Our DFT code often warns that a k-mesh, which is shifted off Γ, lacks the crystal's symmetry. For 107 bulk crystals with that warning, the HSE06 gaps were within 0.1 eV of VASP's. Its effect on the slabs is untested.", "warnings": ["Nothing tests how far the two crystals would react in time, or whether this interface could be grown. Other faces, endings or oxygen contents can give very different values."], "caution": "Some of these results are doubtful; see the notes after them.", "substrate": {"formula": "Sb2TeSe2", "space_group": "R3m", "lattice_lengths_A": [4.113, 4.113, 29.757], "face": "(0001)", "cells_in_the_ending": 1, "outer_planes_before_relaxing": "Te, Sb at 1.8 Å", "on_the_relaxed_bare_face": "each element's outermost atom lies at a depth of 0.0 Å for Te, 1.8 Å for Sb and 3.6 Å for Se", "hse06_gap_eV": 0.33, "r2scan_rvv10_gap_without_spin_orbit_coupling_eV": 0.57, "spin_orbit_coupling_included": true, "bare_ionisation_energy_eV": null, "bare_electron_affinity_eV": null}, "film": {"formula": "Cu2SnTe3", "space_group": "Imm2", "lattice_lengths_A": [4.349, 12.919, 6.039], "face": "(101)", "cells_in_the_ending": 1, "outer_planes_before_relaxing": "Cu₂Sn, Te₃ at 0.9 Å", "on_the_relaxed_bare_face": "each element's outermost atom lies at a depth of 0.0 Å for Sn, 1.4 Å for Cu and 1.4 Å for Te", "note": "The lattice lengths are the unstrained crystal's, and the bare levels the strained film's.", "bare_work_function_eV": 4.15}, "fit": "1 cell of Cu₂SnTe₃(101) on 3 of Sb₂TeSe₂(0001), with [1-1-1] along [10-10], in 44.0 Å² and 69 atoms; the film is strained by −4.3% and −4.5% in the plane and +3.7% along its normal", "values": {"electron_barrier_eV": null, "hole_barrier_eV": null, "work_of_separation_J_per_m2": 0.38, "shortest_distance_across_A": 3.19, "interface_dipole_eV": null}, "standard_errors": {"electron_barrier_eV": null, "hole_barrier_eV": null, "interface_dipole_eV": null}, "definitions": {"electron_barrier_eV": "The substrate's conduction edge less the Fermi level.", "hole_barrier_eV": "The Fermi level less the substrate's valence edge.", "work_of_separation_J_per_m2": "The energy to part the interface into two relaxed slabs, with the film still strained.", "shortest_distance_across_A": "The shortest distance between an atom of the substrate and one of the film.", "interface_dipole_eV": "How far joining raises the film's levels against the substrate's, from where a common vacuum level puts them.", "standard_errors": "Rough allowances for tied endings, a field in a slab, charge in r²SCAN's bands or a semimetal's gap on the k-mesh. They aren't statistical, and leave out the method's own error."}, "search": ["the learned potential PET-MAD, with D3's dispersion, relaxed 32 placings, and has a work of separation of 0.38 J/m² for this one", "Sb₂TeSe₂ ends, before relaxing and in one cell of its face, in Te, Sb at 1.8 Å", "Cu₂SnTe₃ ends, before relaxing and in one cell of its face, in Cu₂Sn, Te₃ at 0.9 Å"], "other_endings": [], "bonding": "shortest distance across 3.19 Å (Sn–Te, the film's atom first); contacts within 1.17 times their covalent radii and 0.7 Å of both atoms' shortest: Sn–Te 2.3 per nm² at 3.19 Å", "structure": {"cell_A": [[0.0, 7.125, 0.0], [-6.17, -3.562, 0.0], [0.0, 0.0, 56.0]], "symbols": "Se Sb Se Sb Te Se Sb Se Sb Te Se Sb Se Sb Te Se Sb Se Sb Te Se Sb Se Sb Te Se Sb Se Sb Te Se Sb Se Sb Te Se Sb Se Sb Te Se Sb Se Sb Te Te Te Te Sn Cu Cu Te Te Te Sn Cu Cu Te Te Te Sn Cu Cu Te Te Te Sn Cu Cu", "substrate_atoms": 45, "positions_from_the_learned_potential_A": [[-4.11, 2.37, 7.3], [-2.05, 3.56, 8.8], [-2.05, 1.19, 10.63], [-4.11, 2.37, 12.48], [-4.11, 0.0, 14.25], [-2.06, 1.19, 17.24], [-4.11, 2.37, 18.74], [-4.11, 0.0, 20.55], [-2.06, 1.19, 22.4], [-4.11, 2.37, 24.17], [-4.11, 0.0, 27.15], [-2.06, 1.19, 28.66], [-4.11, 2.37, 30.48], [-0.01, 0.02, 32.33], [-2.12, 1.15, 34.11], [-6.17, -1.19, 7.3], [-4.11, -0.0, 8.8], [-4.11, 4.75, 10.63], [-6.17, -1.19, 12.48], [-6.17, 3.56, 14.25], [-4.11, 4.75, 17.24], [-0.0, 2.37, 18.74], [-6.17, 3.56, 20.55], [-4.11, 4.75, 22.4], [-6.17, -1.19, 24.17], [-6.17, 3.56, 27.15], [-4.11, 4.75, 28.66], [-0.01, 2.38, 30.44], [-2.02, 3.54, 32.34], [-4.07, 4.72, 34.1], [-2.05, 5.94, 7.3], [-6.17, 3.56, 8.8], [-6.16, 1.19, 10.63], [-2.06, 5.94, 12.48], [-2.06, 3.56, 14.25], [-6.17, 1.19, 17.24], [-2.06, 5.94, 18.74], [-2.06, 3.56, 20.55], [-6.17, 1.19, 22.4], [-2.06, 5.94, 24.17], [-2.06, 3.56, 27.15], [-0.0, 4.75, 28.66], [-2.06, -1.18, 30.48], [-4.15, -0.01, 32.33], [-6.17, 1.26, 34.11], [-4.12, 0.2, 48.66], [-0.18, -0.1, 48.66], [-2.4, 3.76, 48.7], [-0.18, 2.48, 47.76], [-4.28, 2.49, 47.58], [-2.23, -1.1, 47.58], [-2.05, -0.99, 45.04], [-4.28, 2.27, 45.04], [-0.32, 2.55, 44.85], [-4.18, -2.33, 44.03], [-2.28, 1.25, 43.91], [-0.17, 4.91, 43.93], [-6.12, 1.37, 41.41], [-2.17, 1.05, 41.4], [-4.37, -2.21, 41.18], [-2.06, 3.57, 40.34], [-0.16, 0.04, 40.28], [-4.24, 0.14, 40.29], [-4.17, 0.08, 37.77], [-0.08, 0.01, 37.76], [-2.19, 3.63, 37.51], [-6.13, -1.21, 36.25], [-4.25, 2.39, 36.97], [-2.14, -1.08, 37.03]], "relaxed_positions_A": [[-4.11, 2.37, 7.3], [-2.05, 3.56, 8.8], [-2.05, 1.19, 10.63], [-4.11, 2.37, 12.48], [-4.11, 0.0, 14.25], [-2.06, 1.19, 17.24], [-4.11, 2.37, 18.74], [-4.11, 0.0, 20.55], [-2.06, 1.19, 22.4], [-4.11, 2.37, 24.17], [-4.11, 0.0, 27.15], [-2.06, 1.19, 28.66], [-4.11, 2.37, 30.51], [0.0, 0.02, 32.32], [-2.1, 1.15, 34.12], [-6.17, -1.19, 7.3], [-4.11, -0.0, 8.8], [-4.11, 4.75, 10.63], [-6.17, -1.19, 12.48], [-6.17, 3.56, 14.25], [-4.11, 4.75, 17.24], [0.0, 2.37, 18.74], [-6.17, 3.56, 20.55], [-4.11, 4.75, 22.4], [-6.17, -1.19, 24.17], [-6.17, 3.56, 27.15], [-4.11, 4.75, 28.66], [0.0, 2.37, 30.44], [-2.02, 3.54, 32.32], [-4.05, 4.72, 34.12], [-2.05, 5.94, 7.3], [-6.17, 3.56, 8.8], [-6.16, 1.19, 10.63], [-2.06, 5.94, 12.48], [-2.06, 3.56, 14.25], [-6.17, 1.19, 17.24], [-2.06, 5.94, 18.74], [-2.06, 3.56, 20.55], [-6.17, 1.19, 22.4], [-2.06, 5.94, 24.17], [-2.06, 3.56, 27.15], [0.0, 4.75, 28.66], [-2.05, -1.19, 30.51], [-4.13, -0.01, 32.32], [-6.16, 1.25, 34.12], [-4.13, 0.21, 48.72], [-0.18, -0.1, 48.73], [-2.41, 3.76, 48.76], [-0.18, 2.48, 47.83], [-4.28, 2.49, 47.64], [-2.24, -1.1, 47.65], [-2.06, -0.98, 45.11], [-4.29, 2.27, 45.11], [-0.33, 2.56, 44.92], [-4.19, -2.33, 44.09], [-2.29, 1.26, 43.98], [-0.18, 4.91, 44.0], [-6.13, 1.37, 41.48], [-2.18, 1.05, 41.46], [-4.38, -2.22, 41.24], [-2.06, 3.57, 40.38], [-0.16, 0.05, 40.36], [-4.24, 0.13, 40.37], [-4.21, 0.08, 37.85], [-0.11, 0.04, 37.84], [-2.18, 3.63, 37.54], [-6.12, -1.21, 36.24], [-4.27, 2.41, 37.11], [-2.17, -1.07, 37.14]], "largest_force_eV_per_A": 0.026}, "notes_on_the_results": {"warnings": ["The slab of Sb₂TeSe₂ carries a field. The values are less sure for that.", "In the slab of Sb₂TeSe₂, the elements' potentials have shifted from the bulk's by amounts that differ by 0.32 eV, and their mean places its edges.", "Alone, the slab of Sb₂TeSe₂ has states deep in its gap, as a face that isn't fully reconstructed does. Its bare levels, the dipole and the work may therefore be far from a real surface's, and so may the line-up where the crystals hardly bond.", "Spin–orbit coupling may close or invert Sb₂TeSe₂'s gap, so its edges may be out by a few tenths of an eV.", "Cu₂SnTe₃ has few states at its Fermi level, which its faces, strain or doping can therefore move, and it's calculated without spin–orbit coupling.", "The comparison with measurements had no search of the whole zone, and took every spin–orbit shift from r²SCAN, so it doesn't test how the edges of Sb₂TeSe₂ are found here."], "why_null": "Values of bare_ionisation_energy_eV, bare_electron_affinity_eV, electron_barrier_eV, hole_barrier_eV and interface_dipole_eV that aren't known to be sound are left out."}, "run_times": ["structure search with the learned potential PET-MAD and D3 (69 atoms): 142 s on 16 vCPUs (AMD EPYC).", "r²SCAN+rVV10 potentials and edges of a bulk crystal in our DFT code (5 atoms): 6 s on 16 vCPUs (AMD EPYC).", "HSE06 band edges of a bulk crystal in our DFT code (5 atoms): 21 s on 16 vCPUs (Intel Xeon).", "r²SCAN+rVV10 relaxation of a slab in our DFT code, 3 runs (24 to 69 atoms): 72 to 554 s each on 16 vCPUs (AMD EPYC).", "r²SCAN+rVV10 single point of a slab in our DFT code (69 atoms): 402 s on 60 vCPUs (AMD EPYC).", "r²SCAN+rVV10 single point of a slab in our DFT code, 2 runs (24 to 45 atoms): 134 to 258 s each on 16 vCPUs (AMD EPYC).", "HSE06 band edges of Sb₂TeSe₂, at listed points and over the zone, in our DFT code (5 atoms): 22 s on 16 vCPUs (Intel Xeon).", "HSE06 band edges of Sb₂TeSe₂ over the zone, without and with spin–orbit coupling, each started from r²SCAN, in our DFT code (5 atoms): 251 s on 16 vCPUs (Intel Xeon)."]}